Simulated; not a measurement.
{"series": "Ca at the grain boundaries of Cu (fcc)", "what_changes": "the boundary", "about": "These values are gathered from the members' own records, and the series may have further members that aren't given here. A pair of members is compared in the methods that have both. The methods disagree on it if two put it in opposite orders, each by more than any stated margin, and it's otherwise too close to tell if one is within that margin. Signs are counted likewise. A percentage is null where the mean size is within the margin. Agreement between methods doesn't show that they're right.", "quantities": [{"quantity": "segregation energy, in eV: the guest's lowest form at the boundary less its lowest in the bulk, so negative where it's bound", "methods_and_checks": ["r²SCAN relaxations, from a learned potential's search, with the other methods as single points on those structures, scaled to their own lattices. They're at 0 K, with one guest in a small periodic cell. In our tests on 14 cases in metals, twice the area moved the lowest segregation energy by 0.04 eV on average (6% of the mean size, and at most 0.20 eV), and the change in the work of separation by 0.05 eV on average (5% of the mean size, and at most 0.39 eV). Harder searches on other potentials found a form over 0.05 eV lower, in the bulk or at the boundary, in none of 40 random cases, and on the faces in 1 of 40. This sort missed its lab check, of segregation energies in metals. Differences between guests' enthalpies in one metal were off by 0.43 eV, or 139% of their measured size. The median of three of our higher-energy boundaries stood for a polycrystal. Ours is the lowest site's energy at 0 K, while a measurement is made hot, and averages over many sites."], "members": [{"member": "Σ3 (111)[1-10] symmetric tilt boundary", "r²SCAN": 0.05, "PBEsol": 0.05, "RPBE": 0.04}, {"member": "Σ5 (310)[001] symmetric tilt boundary", "r²SCAN": -2.08, "PBEsol": -2.05, "RPBE": -1.85}], "agreement": {"margin": 0.05, "all methods": {"on_each_member's_sign": {"agree": 1, "disagree": 0, "too_close_to_tell": 1}, "on_each_pair's_order": {"agree": 1, "disagree": 0}}, "PBEsol against r²SCAN": {"on_each_member's_sign": {"agree": 1, "disagree": 0, "too_close_to_tell": 1}, "on_each_pair's_order": {"agree": 1, "disagree": 0}, "mean_difference": 0.015, "mean_absolute_difference_as_percent_of_the_mean_size": 1.4, "mean_absolute_difference_in_changes_between_members_as_percent_of_their_mean_size": 1.4}, "RPBE against r²SCAN": {"on_each_member's_sign": {"agree": 1, "disagree": 0, "too_close_to_tell": 1}, "on_each_pair's_order": {"agree": 1, "disagree": 0}, "mean_difference": 0.11, "mean_absolute_difference_as_percent_of_the_mean_size": 11.3, "mean_absolute_difference_in_changes_between_members_as_percent_of_their_mean_size": 11.3}}}, {"quantity": "change in the ideal work of separation, in eV for each guest, when the boundary is parted into two free faces, with the guest in its lowest form on or just under either face", "methods_and_checks": ["r²SCAN relaxations, from a learned potential's search, with the other methods as single points on those structures, scaled to their own lattices. They're at 0 K, with one guest in a small periodic cell. In our tests on 14 cases in metals, twice the area moved the lowest segregation energy by 0.04 eV on average (6% of the mean size, and at most 0.20 eV), and the change in the work of separation by 0.05 eV on average (5% of the mean size, and at most 0.39 eV). Harder searches on other potentials found a form over 0.05 eV lower, in the bulk or at the boundary, in none of 40 random cases, and on the faces in 1 of 40. This sort passed its lab check, of the sign of a guest's effect on cohesion in metals. Most of those measurements are loose, and the size of the change is unchecked."], "members": [{"member": "Σ3 (111)[1-10] symmetric tilt boundary", "r²SCAN": -2.5, "PBEsol": -2.43, "RPBE": -1.95}, {"member": "Σ5 (310)[001] symmetric tilt boundary", "r²SCAN": -0.96, "PBEsol": -0.97, "RPBE": -0.54}], "agreement": {"margin": 0.05, "all methods": {"on_each_member's_sign": {"agree": 2, "disagree": 0}, "on_each_pair's_order": {"agree": 1, "disagree": 0}}, "PBEsol against r²SCAN": {"on_each_member's_sign": {"agree": 2, "disagree": 0}, "on_each_pair's_order": {"agree": 1, "disagree": 0}, "mean_difference": 0.03, "mean_absolute_difference_as_percent_of_the_mean_size": 2.3, "mean_absolute_difference_in_changes_between_members_as_percent_of_their_mean_size": 5.2}, "RPBE against r²SCAN": {"on_each_member's_sign": {"agree": 2, "disagree": 0}, "on_each_pair's_order": {"agree": 1, "disagree": 0}, "mean_difference": 0.485, "mean_absolute_difference_as_percent_of_the_mean_size": 28.0, "mean_absolute_difference_in_changes_between_members_as_percent_of_their_mean_size": 8.4}}}]}